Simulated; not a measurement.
{"material": "Pm-3m Sr₃BiN(110) on Fm-3m Cs₂TeCl₆(110)", "family": "junctions of semiconductors and insulators", "design": {"substrate": "Cs2TeCl6", "film": "Sr3BiN", "fit": 1}, "method": "One abrupt interface between two stoichiometric slabs in vacuum, at 0 K, with the film strained to the substrate. Indices are on the axes of each space group's standard setting. Each crystal was relaxed beforehand in r²SCAN+rVV10 in VASP. The learned potential PET-MAD ranked its faces and endings, and with D3 chose the arrangement, and but for magnetic metals and some other magnets set the film's thinning and inner displacements and each slab's far face, which DFT holds as they are. r²SCAN+rVV10 in our DFT code (PAW, 480 eV, dipole correction) relaxed up to 6 Å on each side of the interface, and the same atoms of each slab alone, for up to three pairs of endings. The values are those of the pair with the highest work of separation less the cost of its two cuts, which is the potential's less what the bare slabs gain in DFT. Band edges are those of the unstrained bulk crystals in HSE06, plus any spin–orbit shift, lined up by the atoms' potentials in each slab's middle, and followed to the interface along any field there. The spin–orbit shifts of Sr₃BiN are HSE06's own, on that build. They're how far the whole zone's edges move, against the mean potential, when the coupling is turned on. The spin–orbit shifts of Cs₂TeCl₆ are from r²SCAN in VASP.", "check_against_measurements": {"summary": "The valence offsets were compared with published measurements on 103 pairs, whatever face was measured, and the conduction offsets on 40, many of them derived from measured gaps. They were 0.91 and 0.93 eV off (root mean square). Half of the valence offsets were within 0.38 eV, but 19 missed by over 1 eV, and the worst by 3.9 eV. Sorted afterwards, those with a face that is said to be made neutral by a partly filled plane, or with a warning of a field, did no better than predicting no change, and those with a gap of over 6 eV were about 1.2 eV off. The work and the dipole are unchecked. About a fifth of the library was added after this comparison: most of its magnets, ordered alloys and semimetals, every crystal of over 24 atoms, and those with Pr, Nd or a noble gas.", "properties": {"valence offset": {"bar": "missed, with a mean error in a change of 0.92 eV, against a bar of 0.35 and 1.76 for predicting no change", "least_change_taken_as_resolved": "0.95 eV"}, "conduction offset": {"bar": "missed, with a mean error in a change of 0.70 eV, against a bar of 0.35 and 1.42 for predicting no change", "least_change_taken_as_resolved": "0.95 eV"}}}, "known_limit": "Our DFT code often warns that a k-mesh, which is shifted off Γ, lacks the crystal's symmetry. For 107 bulk crystals with that warning, the HSE06 gaps were within 0.1 eV of VASP's. Its effect on the slabs is untested.", "warnings": ["Nothing tests how far the two crystals would react in time, or whether this interface could be grown. Other faces, endings or oxygen contents can give very different values."], "caution": "Some of these results are doubtful; see the notes after them.", "substrate": {"formula": "Cs2TeCl6", "space_group": "Fm-3m", "lattice_lengths_A": [10.383, 10.383, 10.383], "face": "(110)", "cells_in_the_ending": 1, "outer_planes_before_relaxing": "Cl₂, Cs₂TeCl₂ at 1.8 Å (the cut goes through a plane of Cl₄, and leaves it partly filled, with Cl₂)", "on_the_relaxed_bare_face": "each element's outermost atom lies at a depth of 0.0 Å for Cl, 1.7 Å for Te and 1.9 Å for Cs", "hse06_gap_eV": 3.19, "r2scan_rvv10_gap_without_spin_orbit_coupling_eV": 2.78, "spin_orbit_coupling_included": true, "bare_ionisation_energy_eV": 6.93, "bare_electron_affinity_eV": 3.74}, "film": {"formula": "Sr3BiN", "space_group": "Pm-3m", "lattice_lengths_A": [5.209, 5.209, 5.209], "face": "(110)", "cells_in_the_ending": 1, "outer_planes_before_relaxing": "Sr, SrBiN at 1.8 Å (the cut goes through a plane of Sr₂, and leaves it partly filled, with Sr)", "on_the_relaxed_bare_face": "each element's outermost atom lies at a depth of 0.0 Å for Sr, 1.4 Å for N and 1.5 Å for Bi", "note": "The lattice lengths are the unstrained crystal's, and the bare levels the strained film's.", "hse06_gap_eV": 0.58, "r2scan_rvv10_gap_without_spin_orbit_coupling_eV": 0.55, "spin_orbit_coupling_included": true, "bare_ionisation_energy_eV": 1.74, "bare_electron_affinity_eV": 1.17}, "fit": "2 cells of Sr₃BiN(110) on 1 of Cs₂TeCl₆(110), with [1-10] along [1-10], in 76.2 Å² and 105 atoms; the film is strained by −0.3% and −0.3% in the plane and +0.2% along its normal", "values": {"valence_offset_eV": null, "conduction_offset_eV": null, "work_of_separation_J_per_m2": 1.13, "shortest_distance_across_A": 2.85, "interface_dipole_eV": null, "alignment": null}, "standard_errors": {"valence_offset_eV": null, "conduction_offset_eV": null, "interface_dipole_eV": null}, "definitions": {"valence_offset_eV": "The film's valence edge less the substrate's.", "conduction_offset_eV": "The film's conduction edge less the substrate's.", "work_of_separation_J_per_m2": "The energy to part the interface into two relaxed slabs, with the film still strained.", "shortest_distance_across_A": "The shortest distance between an atom of the substrate and one of the film.", "interface_dipole_eV": "How far joining raises the film's levels against the substrate's, from where a common vacuum level puts them.", "standard_errors": "Rough allowances for tied endings, a field in a slab, charge in r²SCAN's bands or a semimetal's gap on the k-mesh. They aren't statistical, and leave out the method's own error."}, "search": ["the learned potential PET-MAD, with D3's dispersion, relaxed 32 placings, and has a work of separation of 1.33 J/m² for this one", "Cs₂TeCl₆ ends, before relaxing and in one cell of its face, in Cl₂, Cs₂TeCl₂ at 1.8 Å (the cut goes through a plane of Cl₄, and leaves it partly filled, with Cl₂)", "Sr₃BiN ends, before relaxing and in one cell of its face, in Sr, SrBiN at 1.8 Å (the cut goes through a plane of Sr₂, and leaves it partly filled, with Sr)"], "other_endings": [], "bonding": "shortest distance across 2.85 Å (Sr–Cl, the film's atom first); contacts within 1.17 times their covalent radii and 0.7 Å of both atoms' shortest: Sr–Cl 10.5 per nm² at 2.85–3.27 Å", "structure": {"cell_A": [[7.342, 0.0, 0.0], [0.0, 10.383, 0.0], [0.0, 0.0, 56.0]], "symbols": "Cl Cl Cs Cs Te Cl Cl Cl Cl Cl Cl Cs Cs Te Cl Cl Cl Cl Cl Cl Cs Cs Te Cl Cl Cl Cl Cl Cl Cs Cs Te Cl Cl Cl Cl Cl Cl Cs Cs Te Cl Cl Cl Cl Sr Sr Bi N Sr Sr Sr Bi N Sr Sr Sr Bi N Sr Sr Sr Bi N Sr Sr Sr Bi N Sr Sr Sr Bi N Sr Sr Sr Bi N Sr Sr Sr Bi N Sr Sr Sr Bi N Sr Sr Sr Bi N Sr Sr Sr Bi N Sr Sr Sr Bi N Sr", "substrate_atoms": 45, "positions_from_the_learned_potential_A": [[5.49, 0.0, 7.27], [1.86, 10.38, 7.26], [3.67, 2.47, 9.13], [3.68, 7.91, 9.13], [0.0, 10.38, 8.97], [7.34, 7.82, 9.03], [7.34, 2.56, 9.03], [1.79, 10.38, 10.85], [5.55, 10.38, 10.85], [1.88, 5.19, 10.87], [5.46, 5.19, 10.87], [0.0, 7.79, 12.71], [0.0, 2.6, 12.71], [3.67, 5.19, 12.71], [3.67, 2.64, 12.71], [3.67, 7.74, 12.71], [5.47, 5.19, 14.52], [1.87, 5.19, 14.52], [5.54, 10.38, 14.58], [1.8, 10.38, 14.58], [3.67, 2.6, 16.38], [3.67, 7.79, 16.38], [0.0, 0.0, 16.38], [0.0, 7.83, 16.38], [0.0, 2.55, 16.38], [1.8, 0.0, 18.19], [5.54, 0.0, 18.19], [1.87, 5.19, 18.25], [5.47, 5.19, 18.25], [0.01, 7.86, 20.01], [0.06, 2.56, 19.98], [3.68, 5.2, 20.02], [3.66, 2.65, 20.07], [3.69, 7.76, 20.01], [5.55, 5.18, 21.81], [1.84, 5.2, 21.88], [5.52, 0.53, 22.16], [1.46, 10.05, 22.42], [3.75, 2.86, 23.84], [3.74, 7.73, 23.51], [6.82, 9.92, 24.0], [4.49, 5.45, 25.84], [0.97, 2.95, 25.9], [1.03, 8.19, 25.88], [4.59, 10.26, 25.65], [5.61, 0.32, 48.74], [3.3, 8.11, 47.42], [7.08, 8.11, 47.2], [3.73, 0.32, 47.34], [1.57, 0.32, 45.66], [5.23, 0.32, 45.33], [7.19, 8.11, 43.64], [3.52, 8.11, 43.64], [7.19, 0.32, 43.64], [5.36, 0.32, 41.8], [1.69, 0.32, 41.8], [3.52, 8.11, 39.95], [7.19, 8.11, 39.95], [3.52, 0.32, 39.95], [1.69, 0.32, 38.1], [5.36, 0.32, 38.1], [7.19, 8.11, 36.26], [3.52, 8.11, 36.26], [7.19, 0.32, 36.26], [5.36, 0.32, 34.41], [1.69, 0.32, 34.41], [3.56, 8.11, 32.58], [7.13, 8.11, 32.7], [3.52, 0.32, 32.68], [1.57, 0.32, 30.78], [5.3, 0.32, 30.47], [6.88, 8.1, 28.41], [3.37, 8.12, 29.22], [0.03, 0.31, 28.89], [1.95, 0.36, 27.2], [5.61, 5.52, 48.74], [3.3, 2.92, 47.42], [7.08, 2.92, 47.2], [3.73, 5.51, 47.34], [1.57, 5.51, 45.66], [5.23, 5.51, 45.33], [7.19, 2.92, 43.64], [3.52, 2.92, 43.64], [7.19, 5.51, 43.64], [5.36, 5.51, 41.8], [1.69, 5.51, 41.8], [3.52, 2.92, 39.95], [7.19, 2.92, 39.95], [3.52, 5.51, 39.95], [1.69, 5.51, 38.1], [5.36, 5.51, 38.1], [7.19, 2.92, 36.26], [3.52, 2.92, 36.26], [7.19, 5.51, 36.26], [5.36, 5.51, 34.41], [1.69, 5.51, 34.41], [3.56, 2.92, 32.57], [7.14, 2.92, 32.7], [3.52, 5.51, 32.68], [1.57, 5.52, 30.8], [5.29, 5.52, 30.47], [6.89, 2.96, 28.42], [3.39, 2.9, 29.2], [0.01, 5.53, 28.94], [2.0, 5.49, 27.21]], "relaxed_positions_A": [[5.49, 0.0, 7.27], [1.86, 10.38, 7.26], [3.67, 2.47, 9.13], [3.68, 7.91, 9.13], [0.0, 10.38, 8.97], [7.34, 7.82, 9.03], [7.34, 2.56, 9.03], [1.79, 10.38, 10.85], [5.55, 10.38, 10.85], [1.88, 5.19, 10.87], [5.46, 5.19, 10.87], [0.0, 7.79, 12.71], [0.0, 2.6, 12.71], [3.67, 5.19, 12.71], [3.67, 2.64, 12.71], [3.67, 7.74, 12.71], [5.47, 5.19, 14.52], [1.87, 5.19, 14.52], [5.54, 10.38, 14.58], [1.8, 10.38, 14.58], [3.67, 2.6, 16.38], [3.67, 7.79, 16.38], [0.0, 0.0, 16.38], [0.0, 7.83, 16.38], [0.0, 2.55, 16.38], [1.8, 0.0, 18.19], [5.54, 0.0, 18.19], [1.87, 5.19, 18.25], [5.47, 5.19, 18.25], [-0.01, 7.83, 20.07], [0.05, 2.56, 20.06], [3.68, 5.19, 20.04], [3.67, 2.64, 20.05], [3.68, 7.76, 19.99], [5.54, 5.19, 21.82], [1.83, 5.18, 21.87], [5.46, 0.43, 22.08], [1.45, 10.09, 22.35], [3.75, 2.78, 23.86], [3.67, 7.74, 23.52], [6.8, 9.91, 23.98], [4.41, 5.42, 25.68], [0.93, 2.94, 25.89], [1.01, 8.28, 25.86], [4.68, 10.21, 25.57], [5.6, 0.34, 48.73], [3.29, 8.12, 47.42], [7.07, 8.12, 47.19], [3.72, 0.33, 47.33], [1.56, 0.33, 45.65], [5.22, 0.33, 45.32], [7.18, 8.12, 43.63], [3.51, 8.12, 43.63], [7.18, 0.33, 43.63], [5.35, 0.33, 41.79], [1.68, 0.33, 41.79], [3.51, 8.12, 39.94], [7.18, 8.12, 39.94], [3.51, 0.33, 39.94], [1.68, 0.33, 38.09], [5.35, 0.33, 38.09], [7.18, 8.12, 36.25], [3.51, 8.12, 36.25], [7.18, 0.33, 36.25], [5.35, 0.33, 34.4], [1.68, 0.33, 34.4], [3.54, 8.12, 32.57], [7.16, 8.12, 32.64], [3.53, 0.33, 32.64], [1.6, 0.34, 30.79], [5.29, 0.34, 30.49], [6.97, 8.12, 28.52], [3.38, 8.13, 29.16], [0.04, 0.34, 28.9], [1.94, 0.39, 27.23], [5.6, 5.53, 48.73], [3.29, 2.93, 47.42], [7.07, 2.93, 47.19], [3.72, 5.52, 47.33], [1.56, 5.53, 45.65], [5.22, 5.52, 45.32], [7.18, 2.93, 43.63], [3.51, 2.93, 43.63], [7.18, 5.52, 43.63], [5.35, 5.52, 41.79], [1.68, 5.52, 41.79], [3.51, 2.93, 39.94], [7.18, 2.93, 39.94], [3.51, 5.52, 39.94], [1.68, 5.52, 38.09], [5.35, 5.52, 38.09], [7.18, 2.93, 36.25], [3.51, 2.93, 36.25], [7.18, 5.52, 36.25], [5.35, 5.52, 34.4], [1.68, 5.52, 34.4], [3.55, 2.93, 32.57], [7.16, 2.93, 32.65], [3.53, 5.53, 32.64], [1.6, 5.52, 30.78], [5.29, 5.53, 30.51], [6.94, 2.96, 28.5], [3.41, 2.92, 29.17], [0.02, 5.53, 28.94], [2.0, 5.47, 27.2]], "largest_force_eV_per_A": 0.025}, "notes_on_the_results": {"warnings": ["Cs₂TeCl₆'s bare levels, and so the dipole, are those of its partly filled plane, and may be far from a real surface's. So may the line-up, where the crystals hardly bond.", "Sr₃BiN's bare levels, and so the dipole, are those of its partly filled plane, and may be far from a real surface's. So may the line-up, where the crystals hardly bond.", "The joined cell has rearranged, moving an atom of Cl in Cs₂TeCl₆ by 4.3 Å, and another search could end elsewhere.", "The crystals have begun to react or mix, and the values include that. These atoms have lost at least half of their shortest bonds to their own crystal, and are bonded to the other: 2 Cl of Cs₂TeCl₆ (from Te to Sr).", "The comparison with measurements had no search of the whole zone, and took every spin–orbit shift from r²SCAN, so it doesn't test how the edges of Sr₃BiN are found here."], "why_null": "Values of valence_offset_eV, conduction_offset_eV, interface_dipole_eV and alignment that aren't known to be sound are left out."}, "run_times": ["structure search with the learned potential PET-MAD and D3 (105 atoms): 210 s on 16 vCPUs (AMD EPYC).", "r²SCAN+rVV10 potentials and edges of a bulk crystal in our DFT code, 2 runs (5 to 9 atoms): 5 to 7 s each on 16 vCPUs (AMD EPYC).", "HSE06 band edges of a bulk crystal in our DFT code, 2 runs (5 to 9 atoms): 6 to 10 s each on 16 vCPUs (AMD EPYC).", "r²SCAN+rVV10 relaxation of a slab in our DFT code, 3 runs (45 to 105 atoms): 38 to 230 s each on 16 vCPUs (AMD EPYC).", "r²SCAN+rVV10 single point of a slab in our DFT code, 3 runs (45 to 105 atoms): 23 to 261 s each on 16 vCPUs (AMD EPYC).", "HSE06 band edges of Cs₂TeCl₆, at listed points and over the zone, in our DFT code (9 atoms): 17 s on 16 vCPUs (AMD EPYC).", "HSE06 band edges of Sr₃BiN, at listed points and over the zone, in our DFT code (5 atoms): 8 s on 16 vCPUs (AMD EPYC).", "HSE06 band edges of Sr₃BiN over the zone, without and with spin–orbit coupling, each started from r²SCAN, in our DFT code (5 atoms): 65 s on 16 vCPUs (Intel Xeon)."]}